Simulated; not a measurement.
{"formula": "Gd2Ir2O7", "space_group": "Fd-3m", "property": "band gap", "method": {"name": "HSE06, without phonons or spin–orbit coupling", "program": "dft", "known_error": "In our tests HSE06 and r²SCAN disagreed on which magnets are half-metals, as on Co₂MnSi and Co₂FeSi, and we have no test of one spin's gap against measurement."}, "notes": ["HSE06 exaggerates a metal's splitting of the spins, and can make a half-metal of one that really has no such gap, or no moments.", "The calculation keeps the crystal's symmetry, so it could miss a gap that needs orbitals or charges to order, or atoms to pair.", "Spin–orbit coupling, which is left out, can open a gap in a partly filled 4d or 5d shell.", "The remaining notes are on the crystal's structure and ground state.", "Without a U, r²SCAN can turn an insulating oxide or halide with moments into a metal.", "The magnetic orders were compared without spin–orbit coupling, which is strong on Ir, and can change which is lowest.", "r²SCAN can give a metal moments that are too large, or that the real one lacks, and can choose the wrong order."], "caution": "The crystal's structure or ground state is in some doubt; see the notes after the results.", "structure": {"origin_choice": 2, "cell": {"a": 10.249}, "sites": [["Gd", "16c", 0, 0, 0], ["Ir", "16d", 0.5, 0.5, 0.5], ["O", "8a", 0.125, 0.125, 0.125], ["O", "48f", 0.4151, 0.125, 0.125]], "relaxed_in": "r²SCAN", "starting_structure": "a guess, made by putting other elements into another crystal's structure, and relaxing or resizing it with learned potentials"}, "values": {"band_gap_eV": 0.0, "gap_of_one_spin_eV": 3.47}, "ground_state": {"method": "r²SCAN", "program": "dft", "energy_above_hull_meV_per_atom": 0, "band_gap_eV": 0.0, "band_gap_with_spin_orbit_eV": 0.0, "magnetic_order": "ferromagnetic", "kind_of_order_is_decided_in_this_method": false}, "notes_on_the_results": {"notes": ["It is a half-metal in HSE06: the majority spin has a gap of 3.47 eV, with the Fermi level about 0.7 eV above the gap's lower edge.", "In r²SCAN it is a half-metal too.", "The remaining notes are on the crystal's structure and ground state.", "The magnetic order is undecided, since the lowest states are too close to rank with confidence.", "The Ir ions lie on a symmetry axis and, by a rough count from the net moment, may have their d level partly filled, and no run started from a Jahn–Teller distortion that alternates from ion to ion. So r²SCAN could have missed a gap that needs such a distortion, or an order of the orbitals or charges.", "Spin–orbit coupling takes the ground state's density of states at the Fermi level from 0.26 to 0.37 per eV per atom."]}, "run_times": {"this_property": ["HSE06 single point with band energies (22 atoms, 4×4×4 k-mesh, bands at 4 k-points, spin-polarised): 5.2 min on 16 vCPUs (AMD EPYC).", "HSE06 single point with band energies (22 atoms, 4×4×4 k-mesh, bands at 4 k-points, spin-polarised): 2.7 min on 32 vCPUs (AMD EPYC).", "PBEsol+U single point, 2 runs (22 atoms, 2×2×2 k-mesh, spin-polarised): 10 to 11 s each on 4 vCPUs (AMD EPYC).", "PBEsol+U search for the lowest filling of the orbitals (22 atoms, 2×2×2 k-mesh, spin-polarised, light settings): 3.6 min on 4 vCPUs (AMD EPYC).", "Together these used 3.1 vCPU-hours."]}}